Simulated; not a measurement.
{"property": "segregation of a dopant, solute or vacancy to a planar fault", "host": "AlN", "host_structure": "zinc-blende", "fault": "intrinsic stacking fault on (1 1 1)", "guest": "Sb on a site of Al, neutral", "series": ["Guests on sites of Al at the intrinsic stacking fault on (1 1 1) in zinc-blende AlN"], "definition": "A segregation energy is that of the cell with the guest at a site, less that with it at the reference, 12.9 Å from the fault's middle. A negative one means that the fault binds the guest. The record is for this charge alone, which needn't be the stable one.", "method": "r²SCAN in VASP 6.6.1, with plane waves and PAW, in a fixed periodic cell of 264 sites, in which the faults lie 28 Å apart and the guest 10.7 Å from its images. The learned potential PET-MAD, which knows no charge, relaxed 24 starts, with the guest or its neighbours pushed off each site. r²SCAN relaxed every atom, from each ideal site, and from six pushes of the guest or a neighbour, shaken and without symmetry. It took the PAW files N, Al and Sb_GW, and our own optimiser moved the atoms. Any Bader charges are critic2's, on VASP's grid, and any moments are within the PAW spheres. The plane waves had a cutoff of 500 eV, with Gaussian smearing of 0.01 eV, and energies are taken to zero width. The k-mesh was 2×2×1, shifted off Γ. Each final structure was run with and without spin, unless it had closed shells and a gap of over 0.4 eV, and the lower state kept. HSE06 and PBEsol repeated the main sites as single points on r²SCAN's structures, at 500 and 500 eV. The structures were scaled by 1.002 for PBEsol, which brings the pure host to that functional's own volume. HSE06 began from r²SCAN's spin, at the one k-point (¼, ¼, ¼) and with a coarser grid for the orbitals, and its energies add r²SCAN's change from those to its own mesh and grid. There is no spin–orbit coupling, and no vibration or temperature. Neighbours are listed out to 2.31 Å, or to 1.22 times the nearest one's distance if that is more. The clean fault's and the perfect crystal's values are from smaller cells, with their own meshes and cutoffs.", "known_errors": "No segregation energy has been checked against a measurement. Wider or longer cells moved ten guests' energies by 0.003 eV (3%) on average, and at most by 0.019. A search with about three times the starts, and harder shakes, changed one of 32 cases drawn at random by over 0.01 eV: an interstitial H, by 0.08. None of those guests had a lone pair. Any checks and tests that are quoted were made in another program, our DFT code, on like cells. On 33 cases in semiconductors, the two programs' segregation energies differed on average by 0.005 eV (2%) in r²SCAN and 0.004 (2%) in HSE06, and at most by 0.04 of 1.5 eV.", "segregation_energy_on_the_site_nearest_the_fault's_middle_eV": {"r2SCAN": 0.442, "HSE06": 0.449, "PBEsol": 0.358}, "agreement": "The methods agree on the sign. They span 0.091, or 22% of their mean size.", "lowest_site_near_the_fault": {"height_ang": -4.71, "segregation_energy_eV": {"r2SCAN": 0.018, "HSE06": 0.014, "PBEsol": 0.022}}, "sites": [{"height_ang": 0.31, "segregation_energy_eV": {"r2SCAN": 0.442, "HSE06": 0.449, "PBEsol": 0.358}, "r2SCAN": {"without_the_guest": {"stacking": "hexagonal", "neighbours_ang": "4 N at 1.887"}, "neighbours_ang": "1 N at 2.125, 1 N at 2.161, 1 N at 2.193, 1 N at 2.199", "move_off_the_site_ang": 0.28, "bader_charge_e": 1.4, "gap_on_a_mesh_that_misses_the_band_edges_eV": 1.37}}, {"height_ang": -2.19, "segregation_energy_eV": {"r2SCAN": 0.158, "HSE06": 0.151, "PBEsol": 0.166}, "r2SCAN": {"without_the_guest": {"stacking": "hexagonal", "neighbours_ang": "1 N at 1.884, 3 N at 1.890"}, "neighbours_ang": "3 N at 2.107, 1 N at 2.159", "move_off_the_site_ang": 0.37, "bader_charge_e": 1.4, "gap_on_a_mesh_that_misses_the_band_edges_eV": 1.71}}, {"height_ang": 2.81, "segregation_energy_eV": {"r2SCAN": 0.153}, "r2SCAN": {"without_the_guest": {"stacking": "cubic", "neighbours_ang": "3 N at 1.887, 1 N at 1.895"}, "neighbours_ang": "4 N at 2.135", "move_off_the_site_ang": 0.35, "bader_charge_e": 1.4, "gap_on_a_mesh_that_misses_the_band_edges_eV": 1.4}}, {"height_ang": -4.71, "segregation_energy_eV": {"r2SCAN": 0.018, "HSE06": 0.014, "PBEsol": 0.022}, "r2SCAN": {"without_the_guest": {"stacking": "cubic", "neighbours_ang": "4 N at 1.891"}, "neighbours_ang": "2 N at 2.116, 2 N at 2.148", "move_off_the_site_ang": 0.35, "bader_charge_e": 1.3, "gap_on_a_mesh_that_misses_the_band_edges_eV": 1.7}}, {"height_ang": -12.28, "segregation_energy_eV": {"r2SCAN": -0.002}, "r2SCAN": {"without_the_guest": {"stacking": "cubic", "neighbours_ang": "4 N at 1.891"}, "neighbours_ang": "2 N at 2.112, 1 N at 2.126, 1 N at 2.152", "move_off_the_site_ang": 0.35, "bader_charge_e": 1.3, "gap_on_a_mesh_that_misses_the_band_edges_eV": 1.59}}, {"height_ang": 12.9, "role": "the reference", "stands_at_eV": 0.0, "r2SCAN": {"without_the_guest": {"stacking": "cubic", "neighbours_ang": "4 N at 1.891"}, "neighbours_ang": "2 N at 2.112, 1 N at 2.126, 1 N at 2.152", "move_off_the_site_ang": 0.35, "bader_charge_e": 1.3, "gap_on_a_mesh_that_misses_the_band_edges_eV": 1.55}}], "change_in_the_fault's_energy_for_each_percent_of_those_sites_mJ_per_m2": {"about": "It's an estimate for dilute guests spread at random, with no segregation. One part sums the energies on the 4 atomic planes of Al nearest the fault, and is uncertain by about 0.4, from the reference alone. The other is from the fault's own stress, as each per cent changes the lattice by +0.165%, taken as alike along all axes.", "r2SCAN": 11.7, "its_parts": {"from_the_sites": 14.9, "from_the_lattice": -3.3}}, "relaxation_volume_at_the_reference_from_the_cell's_pressure_r2SCAN_ang3": 10.3, "clean_fault_r2SCAN": {"energy_mJ_per_m2": -166, "expansion_along_the_normal_ang": -0.045, "volume_for_each_site_ang3": 10.4}, "perfect_crystal_r2SCAN": {"space_group": "F-43m (216)", "unstrained_cell_to_which_the_indices_refer": {"a_ang": 4.368, "b_ang": 4.368, "c_ang": 4.368, "alpha": 90.0, "beta": 90.0, "gamma": 90.0}, "bulk_modulus_at_fixed_shape_and_sites_GPa": 212, "unstrained_gap_on_its_own_denser_mesh_eV": 3.94}, "structures_r2SCAN": {"about": "The atoms are those nearest the guest, in Å from it, with z along the fault's normal.", "cell_ang": [[9.265, -5.349, 0.0], [0.0, 10.698, 0.0], [0.0, 0.0, 27.693]], "at_a_height_of_0.31_ang": ["Sb 0.000 0.000 0.000", "N -1.741 -1.006 -0.688", "N -0.304 -0.179 2.132", "N 1.566 -1.259 -0.880", "N -0.306 1.990 -0.883", "Al 1.308 2.569 -0.096", "Al 2.879 -0.152 -0.096", "Al -0.257 1.667 2.515", "Al 1.317 -1.060 2.516", "Al 1.376 -1.070 -2.688", "Al -0.238 1.726 -2.689", "Al -1.825 2.638 -0.093", "Al 1.372 -2.901 -0.092", "N -0.195 -0.113 -3.213", "Al -1.742 -1.007 -2.602", "Al -1.850 -1.070 2.532", "Al -3.315 -0.115 -0.063", "Al -1.757 -2.815 -0.063", "N 1.280 2.530 1.809", "N 2.832 -0.158 1.809", "N 2.854 1.647 -0.722"], "at_the_reference": ["Sb 0.000 0.000 0.000", "N 1.419 1.272 -0.910", "N -0.391 -1.865 -0.910", "N -0.412 0.238 2.072", "N -1.756 1.014 -0.720", "Al 1.244 -0.719 2.406", "Al 2.798 0.158 -0.114", "Al 1.262 -2.502 -0.114", "Al 1.290 2.942 -0.134", "Al -1.903 -2.588 -0.134", "Al -1.920 -0.733 2.492", "Al -0.325 2.029 2.492", "Al 1.305 1.095 -2.745", "Al -0.296 -1.678 -2.745", "N 2.801 0.192 1.795", "N 1.234 -2.522 1.795", "N 2.822 -1.629 -0.770", "Al -3.364 0.138 -0.099", "Al -1.790 1.034 -2.660", "Al -1.802 2.845 -0.099"]}, "run_times": ["r²SCAN relaxation of the perfect crystal, in VASP (2 atoms): 113 s on 16 vCPUs (Intel Xeon).", "r²SCAN relaxation of a fault, with single points of it and of the perfect crystal, in VASP (22 atoms): 637 s on 32 vCPUs (AMD EPYC).", "a search of a guest's sites and forms on the learned potential PET-MAD (264 atoms): 304 s on 16 vCPUs (AMD EPYC).", "r²SCAN runs of the wide cell without a guest, in VASP, 2 runs (264 atoms): 926 to 8,122 s each on 32 vCPUs (AMD EPYC, Intel Xeon).", "r²SCAN relaxation and single point of a guest at one site, in VASP, 42 runs (264 atoms): 4,426 to 13,872 s each on 32 vCPUs (AMD EPYC, Intel Xeon).", "HSE06 single points on r²SCAN's structures, in VASP, 4 runs (264 atoms): 2,557 to 4,789 s each on 32 vCPUs (AMD EPYC, Intel Xeon).", "PBEsol search for the perfect crystal's volume, in VASP (2 atoms): 26 s on 16 vCPUs (AMD EPYC).", "PBEsol single points on r²SCAN's structures, in VASP, 4 runs (264 atoms): 462 to 560 s each on 32 vCPUs (AMD EPYC)."]}